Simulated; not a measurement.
{"material": "Pm-3m RuAl(100) on Pmc2₁ AlGaN₂(010) [wurtzite (10-10)]", "family": "metals on semiconductors and insulators", "design": {"substrate": "AlGaN2", "film": "RuAl", "fit": 1}, "method": "One abrupt interface between two stoichiometric slabs in vacuum, at 0 K, with the film strained to the substrate. Indices are on the axes of each space group's standard setting. Each crystal was relaxed beforehand in r²SCAN+rVV10 in VASP. The learned potential PET-MAD ranked its faces and endings, and with D3 chose the arrangement, and but for magnetic metals and some other magnets set the film's thinning and inner displacements and each slab's far face, which DFT holds as they are. r²SCAN+rVV10 in our DFT code (PAW, 480 eV, dipole correction) relaxed up to 6 Å on each side of the interface, and the same atoms of each slab alone, for up to three pairs of endings. The values are those of the pair with the highest work of separation less the cost of its two cuts, which is the potential's less what the bare slabs gain in DFT. Band edges are those of the unstrained bulk crystals in HSE06, plus any spin–orbit shift from r²SCAN in VASP, lined up by the atoms' potentials in each slab's middle, and followed to the interface along any field there.", "check_against_measurements": {"summary": "The barriers were compared with published measurements on 249 pairs, whatever face was measured and with a pair's two barriers related by its measured gap, and were 0.45 eV off for electrons and 0.53 for holes (root mean square), with the largest misses on wide gaps. Their differences between two substrates under one metal beat predicting none, though for electrons only narrowly without the gaps of over 5 eV, but those between two metals on one substrate didn't: they were 0.44 eV off against 0.38, though 70% of those measured at 0.2 eV or more had the right sign. The works were compared with those of 62 pairs, mostly from liquid drops on ceramics or glass and then raised by 28% (the median by which the solid metals' calculated surface energies exceed their liquids' measured surface tensions), and were 0.76 J/m² too high on average, most of all on nitrides, SiC and diamond, and their differences were worse than predicting none (1.04 against 0.54 J/m²). The dipole is unchecked. Where two metals' barriers were calculated to differ by 0.65 eV or more, the measured difference was typically a third of that, so a ranking of metals is the calculation's, and may not hold in real contacts. The 25 electron barriers that were calculated at 0.6 eV or less, with 1.5 eV or more for holes, were 0.5 eV too low on average. About a fifth of the library was added after this comparison: most of its magnets, ordered alloys and semimetals, every crystal of over 24 atoms, and those with Pr, Nd or a noble gas. Eleven electron barriers with those metals, seven of them Cr's, were then 0.77 eV off, or 0.43 without Cr on BN, which was 2.2 eV too low. Three more were stopped unfinished.", "properties": {"electron barrier": {"bar": "missed, with an error in a change of substrate of 0.63 eV, against a bar of 0.40 and 1.31 for predicting no change", "least_change_taken_as_resolved": "0.65 eV"}, "hole barrier": {"bar": "missed, with an error in a change of substrate of 0.80 eV, against a bar of 0.40 and 1.71 for predicting no change", "least_change_taken_as_resolved": "0.8 eV"}}, "failed": {"a barrier's change between two metals on one substrate": "an error of 0.44 eV, against a bar of 0.40 and 0.38 for predicting no change", "work of separation": "an error in a change of 1.04 J/m², against a bar of 0.45 and 0.54 for predicting no change"}}, "known_limit": "Against measurements of liquid metals on crystals with a gap, this method's works of separation did worse than predicting no change. They are those of ideal, clean faces, and can be many times the measured ones, above all on diamond, SiC and nitrides.", "warnings": ["Under this face, AlGaN₂'s ordered cell has planes with unlike shares of Ga and Al, where a random alloy's are alike. So its bare levels and the values belong to this ordering and ending, and needn't be the alloy's.", "AlGaN₂ is a small ordered cell, which stands for a crystal whose mixed atoms are usually disordered. Its gap and band edges may differ from a random one's by a few tenths of an eV.", "Nothing tests how far the two crystals would react in time, or whether this interface could be grown. Other faces, endings or oxygen contents can give very different values."], "substrate": {"formula": "AlGaN2", "space_group": "Pmc2_1", "lattice_lengths_A": [3.141, 5.435, 5.088], "face": "(010)", "cells_in_the_ending": 1, "outer_planes_before_relaxing": "GaN, AlN at 0.9 Å, AlN at 2.7 Å", "on_the_relaxed_bare_face": "each element's outermost atom lies at a depth of 0.0 Å for N, 0.2 Å for Ga and 0.8 Å for Al", "hse06_gap_eV": 4.39, "r2scan_rvv10_gap_without_spin_orbit_coupling_eV": 3.55, "spin_orbit_coupling_included": true, "bare_ionisation_energy_eV": 6.84, "bare_electron_affinity_eV": 2.45}, "film": {"formula": "RuAl", "space_group": "Pm-3m", "lattice_lengths_A": [2.979, 2.979, 2.979], "face": "(100)", "cells_in_the_ending": 1, "outer_planes_before_relaxing": "Ru, Al at 1.5 Å, Ru at 3.0 Å", "on_the_relaxed_bare_face": "each element's outermost atom lies at a depth of 0.0 Å for Ru and 1.4 Å for Al", "note": "The lattice lengths are the unstrained crystal's, and the bare levels the strained film's.", "bare_work_function_eV": 4.51}, "fit": "11 cells of RuAl(100) on 6 of AlGaN₂(010), with [031] along [100], in 95.9 Å² and 280 atoms; the film is strained by +0.9% and −2.6% in the plane and +1.1% along its normal", "values": {"electron_barrier_eV": 2.24, "hole_barrier_eV": 2.15, "work_of_separation_J_per_m2": 3.02, "shortest_distance_across_A": 2.04, "interface_dipole_eV": -0.18}, "standard_errors": {}, "definitions": {"electron_barrier_eV": "The substrate's conduction edge less the Fermi level.", "hole_barrier_eV": "The Fermi level less the substrate's valence edge.", "work_of_separation_J_per_m2": "The energy to part the interface into two relaxed slabs, with the film still strained.", "shortest_distance_across_A": "The shortest distance between an atom of the substrate and one of the film.", "interface_dipole_eV": "How far joining raises the film's levels against the substrate's, from where a common vacuum level puts them."}, "search": ["the learned potential PET-MAD, with D3's dispersion, relaxed 32 placings of 2 pairs of endings, and has a work of separation of 3.18 J/m² for this one", "AlGaN₂ ends, before relaxing and in one cell of its face, in GaN, AlN at 0.9 Å, AlN at 2.7 Å", "RuAl ends, before relaxing and in one cell of its face, in Ru, Al at 1.5 Å, Ru at 3.0 Å", "AlGaN₂'s indices are on its ordered cell's axes, and its (010) is the (10-10) face of its parent wurtzite"], "other_endings": ["in the same DFT with RuAl ending in Al, Ru at 1.5 Å, Al at 3.0 Å, which ranks 1.18 J/m² behind: electron barrier 1.77 eV, hole barrier 2.62 eV, dipole −1.04 eV and work of separation 1.91 J/m², with a bare work function of 3.18 eV for RuAl and Al–N nearest across (its joined cell's furthest atom, of Al, moved 0.43 Å)"], "bonding": "shortest distance across 2.04 Å (Ru–N, the film's atom first); contacts within 1.17 times their covalent radii and 0.7 Å of both atoms' shortest: Ru–N 8.3 per nm² at 2.04–2.34 Å, Ru–Ga 11.5 per nm² at 2.37–2.93 Å, Ru–Al 1.0 per nm² at 2.97 Å", "structure": {"cell_A": [[-9.424, 0.0, 0.0], [-3.141, -10.175, 0.0], [0.0, 0.0, 46.08]], "symbols": "Ga N Al N N Al N Ga Ga N Al N N Al N Ga Ga N Al N N Al N Ga Ga N Al N N Al N Ga Ga N Al N N Al N Ga Ga N Al N N Al N Ga Ga N Al N N Al N Ga Ga N Al N N Al N Ga Ga N Al N N Al N Ga Ga N Al N N Al N Ga Ga N Al N N Al N Ga Ga N Al N N Al N Ga Ga N Al N N Al N Ga Ga N Al N N Al N Ga Ga N Al N N Al N Ga Ga N Al N N Al N Ga Ga N Al N N Al N Ga Ga N Al N N Al N Ga Ga N Al N N Al N Ga Ga N Al N N Al N Ga Ga N Al N N Al N Ga Ga N Al N N Al N Ga Ga N Al N N Al N Ga Ga N Al N N Al N Ga Al Ru Al Ru Al Ru Al Ru Al Ru Al Ru Al Ru Al Ru Al Ru Al Ru Al Ru Al Ru Al Ru Al Ru Al Ru Al Ru Al Ru Al Ru Al Ru Al Ru Al Ru Al Ru Al Ru Al Ru Al Ru Al Ru Al Ru Al Ru Al Ru Al Ru Al Ru Al Ru Al Ru Al Ru Al Ru Al Ru Al Ru Al Ru Al Ru Al Ru Al Ru Al Ru Al Ru Al Ru", "substrate_atoms": 192, "positions_from_the_learned_potential_A": [[-9.42, -4.92, 7.21], [-9.42, -3.12, 7.0], [-7.85, -2.56, 7.76], [-7.85, -0.67, 7.87], [-7.85, -3.19, 9.6], [-7.85, -5.08, 9.69], [-9.42, -0.59, 10.51], [-9.42, -2.56, 10.53], [-9.42, -5.09, 12.37], [-9.42, -3.12, 12.4], [-7.85, -2.54, 13.27], [-7.85, -0.66, 13.31], [-7.85, -3.2, 15.03], [-7.85, -5.09, 15.07], [-9.42, -0.58, 15.94], [-9.42, -2.54, 15.97], [-9.42, -5.09, 17.8], [-9.42, -3.12, 17.83], [-7.85, -2.54, 18.7], [-7.85, -0.66, 18.74], [-7.85, -3.2, 20.47], [-7.85, -5.09, 20.51], [-9.42, -0.58, 21.38], [-9.42, -2.54, 21.41], [-9.45, -5.08, 23.24], [-9.42, -3.13, 23.28], [-7.86, -2.57, 24.17], [-7.83, -0.68, 24.16], [-7.87, -3.24, 25.99], [-7.94, -5.14, 26.04], [-9.33, -0.67, 26.76], [-9.5, -2.62, 26.93], [-6.28, -4.92, 7.21], [-6.28, -3.12, 7.0], [-4.71, -2.56, 7.76], [-4.71, -0.67, 7.87], [-4.71, -3.19, 9.6], [-4.71, -5.08, 9.69], [-6.28, -0.59, 10.51], [-6.28, -2.56, 10.53], [-6.28, -5.09, 12.37], [-6.28, -3.12, 12.4], [-4.71, -2.54, 13.27], [-4.71, -0.66, 13.31], [-4.71, -3.2, 15.03], [-4.71, -5.09, 15.07], [-6.28, -0.58, 15.94], [-6.28, -2.54, 15.97], [-6.28, -5.09, 17.8], [-6.28, -3.12, 17.83], [-4.71, -2.54, 18.7], [-4.71, -0.66, 18.74], [-4.71, -3.2, 20.47], [-4.71, -5.09, 20.51], [-6.28, -0.58, 21.38], [-6.28, -2.54, 21.41], [-6.32, -5.08, 23.24], [-6.3, -3.13, 23.28], [-4.71, -2.54, 24.12], [-4.66, -0.66, 24.18], [-4.76, -3.17, 25.91], [-4.82, -5.07, 25.94], [-6.2, -0.5, 26.77], [-6.3, -2.45, 26.88], [-9.42, -10.01, 7.21], [-9.42, -8.21, 7.0], [-7.85, -7.64, 7.76], [-7.85, -5.75, 7.87], [-7.85, -8.28, 9.6], [-7.85, -10.16, 9.69], [-9.42, -5.68, 10.51], [-9.42, -7.65, 10.53], [-9.42, -10.17, 12.37], [-9.42, -8.21, 12.4], [-7.85, -7.63, 13.27], [-7.85, -5.74, 13.31], [-7.85, -8.29, 15.03], [-7.85, -10.18, 15.07], [-9.42, -5.67, 15.94], [-9.42, -7.63, 15.97], [-9.42, -10.17, 17.8], [-9.42, -8.21, 17.83], [-7.85, -7.63, 18.7], [-7.85, -5.74, 18.74], [-7.85, -8.29, 20.47], [-7.85, -10.18, 20.51], [-9.42, -5.67, 21.38], [-9.42, -7.63, 21.41], [-6.25, -0.01, 23.24], [-9.42, -8.22, 23.24], [-7.85, -7.61, 24.08], [-7.9, -5.73, 24.21], [-7.81, -8.32, 25.8], [-4.59, -0.01, 25.96], [-9.56, -5.7, 26.98], [-9.4, -7.87, 26.72], [-3.14, -4.92, 7.21], [-3.14, -3.12, 7.0], [-1.57, -2.56, 7.76], [-1.57, -0.67, 7.87], [-1.57, -3.19, 9.6], [-1.57, -5.08, 9.69], [-3.14, -0.59, 10.51], [-3.14, -2.56, 10.53], [-3.14, -5.09, 12.37], [-3.14, -3.12, 12.4], [-1.57, -2.54, 13.27], [-1.57, -0.66, 13.31], [-1.57, -3.2, 15.03], [-1.57, -5.09, 15.07], [-3.14, -0.58, 15.94], [-3.14, -2.54, 15.97], [-3.14, -5.09, 17.8], [-3.14, -3.12, 17.83], [-1.57, -2.54, 18.7], [-1.57, -0.66, 18.74], [-1.57, -3.2, 20.47], [-1.57, -5.09, 20.51], [-3.14, -0.58, 21.38], [-3.14, -2.54, 21.41], [-3.16, -5.08, 23.24], [-3.15, -3.13, 23.26], [-1.57, -2.53, 24.12], [-1.55, -0.65, 24.19], [-1.61, -3.22, 25.86], [-1.63, -5.11, 25.97], [-2.99, -0.5, 26.94], [-3.15, -2.61, 26.83], [-6.28, -10.01, 7.21], [-6.28, -8.21, 7.0], [-4.71, -7.64, 7.76], [-4.71, -5.75, 7.87], [-4.71, -8.28, 9.6], [-4.71, -10.16, 9.69], [-6.28, -5.68, 10.51], [-6.28, -7.65, 10.53], [-6.28, -10.17, 12.37], [-6.28, -8.21, 12.4], [-4.71, -7.63, 13.27], [-4.71, -5.74, 13.31], [-4.71, -8.29, 15.03], [-4.71, -10.18, 15.07], [-6.28, -5.67, 15.94], [-6.28, -7.63, 15.97], [-6.28, -10.17, 17.8], [-6.28, -8.21, 17.83], [-4.71, -7.63, 18.7], [-4.71, -5.74, 18.74], [-4.71, -8.29, 20.47], [-4.71, -10.18, 20.51], [-6.28, -5.67, 21.38], [-6.28, -7.63, 21.41], [-6.25, -10.17, 23.23], [-6.27, -8.21, 23.24], [-4.7, -7.62, 24.09], [-4.74, -5.72, 24.16], [-4.67, -8.29, 25.83], [-4.61, -10.17, 25.97], [-6.35, -5.76, 26.77], [-6.25, -7.7, 26.75], [-3.14, -10.01, 7.21], [-3.14, -8.21, 7.0], [-10.99, -7.64, 7.76], [-10.99, -5.75, 7.87], [-11.0, -8.28, 9.6], [-11.0, -10.16, 9.69], [-3.14, -5.68, 10.51], [-3.14, -7.65, 10.53], [-3.14, -10.17, 12.37], [-3.14, -8.21, 12.4], [-11.0, -7.63, 13.27], [-11.0, -5.74, 13.31], [-11.0, -8.29, 15.03], [-11.0, -10.18, 15.07], [-3.14, -5.67, 15.94], [-3.14, -7.63, 15.97], [-3.14, -10.17, 17.8], [-3.14, -8.21, 17.83], [-11.0, -7.63, 18.7], [-11.0, -5.74, 18.74], [-11.0, -8.29, 20.47], [-11.0, -10.18, 20.51], [-3.14, -5.67, 21.38], [-3.14, -7.63, 21.41], [-9.4, -0.01, 23.23], [-3.14, -8.22, 23.24], [-10.99, -7.63, 24.07], [-11.02, -5.74, 24.19], [-11.01, -8.31, 25.81], [-7.81, -0.01, 25.91], [-3.25, -5.63, 26.77], [-3.13, -7.57, 26.74], [-3.8, -0.68, 39.08], [-8.8, -9.93, 37.79], [-3.8, -0.68, 36.24], [-8.8, -9.93, 34.77], [-3.8, -0.7, 33.29], [-8.78, -9.95, 31.8], [-3.91, -0.75, 30.29], [-8.91, -10.01, 28.68], [-2.94, -3.45, 39.08], [-4.8, -2.53, 37.79], [-2.94, -3.46, 36.24], [-4.8, -2.53, 34.77], [-2.95, -3.47, 33.28], [-4.8, -2.57, 31.76], [-2.79, -3.48, 30.3], [-4.76, -2.85, 28.89], [-4.94, -7.15, 39.08], [-6.8, -6.23, 37.79], [-4.94, -7.16, 36.24], [-6.8, -6.23, 34.77], [-4.93, -7.16, 33.29], [-6.77, -6.27, 31.8], [-4.96, -7.18, 30.17], [-6.71, -6.16, 28.76], [-4.08, -9.93, 39.08], [-5.94, -9.01, 37.79], [-4.08, -9.93, 36.24], [-5.94, -9.01, 34.77], [-4.1, -9.92, 33.28], [-6.0, -8.99, 31.78], [-4.25, -9.97, 30.38], [-6.1, -9.26, 28.7], [-9.51, -2.53, 39.08], [-1.94, -1.61, 37.79], [-9.51, -2.53, 36.24], [-1.94, -1.61, 34.77], [-9.5, -2.51, 33.28], [-1.96, -1.62, 31.81], [-9.53, -2.48, 30.26], [-2.09, -1.55, 28.77], [-2.08, -6.23, 39.08], [-3.94, -5.31, 37.79], [-2.08, -6.23, 36.24], [-3.94, -5.31, 34.77], [-2.08, -6.23, 33.28], [-3.93, -5.32, 31.77], [-2.06, -6.17, 30.33], [-3.76, -5.22, 28.7], [-10.65, -9.0, 39.08], [-3.08, -8.08, 37.79], [-10.65, -9.01, 36.24], [-3.08, -8.08, 34.77], [-10.65, -9.0, 33.28], [-3.1, -8.07, 31.77], [-10.47, -8.98, 30.35], [-2.93, -8.28, 29.03], [-6.65, -1.6, 39.08], [-8.51, -0.68, 37.79], [-6.65, -1.61, 36.24], [-8.51, -0.68, 34.77], [-6.65, -1.6, 33.28], [-8.52, -0.64, 31.75], [-6.7, -1.58, 30.23], [-8.81, -0.42, 28.71], [-8.65, -5.3, 39.08], [-10.51, -4.38, 37.79], [-8.65, -5.31, 36.24], [-10.51, -4.38, 34.77], [-8.62, -5.29, 33.29], [-10.47, -4.37, 31.8], [-8.56, -5.27, 30.36], [-10.23, -4.44, 28.7], [-7.8, -8.08, 39.08], [-9.65, -7.16, 37.79], [-7.8, -8.08, 36.24], [-9.65, -7.16, 34.77], [-7.81, -8.09, 33.31], [-9.62, -7.14, 31.81], [-7.8, -8.07, 30.19], [-9.64, -6.94, 28.85], [-5.8, -4.38, 39.08], [-7.65, -3.46, 37.79], [-5.8, -4.38, 36.24], [-7.65, -3.46, 34.77], [-5.8, -4.38, 33.28], [-7.66, -3.41, 31.78], [-5.85, -4.46, 30.36], [-7.67, -3.41, 28.8]], "relaxed_positions_A": [[-9.42, -4.92, 7.21], [-9.42, -3.12, 7.0], [-7.85, -2.56, 7.76], [-7.85, -0.67, 7.87], [-7.85, -3.19, 9.6], [-7.85, -5.08, 9.69], [-9.42, -0.59, 10.51], [-9.42, -2.56, 10.53], [-9.42, -5.09, 12.37], [-9.42, -3.12, 12.4], [-7.85, -2.54, 13.27], [-7.85, -0.66, 13.31], [-7.85, -3.2, 15.03], [-7.85, -5.09, 15.07], [-9.42, -0.58, 15.94], [-9.42, -2.54, 15.97], [-9.42, -5.09, 17.8], [-9.42, -3.12, 17.83], [-7.85, -2.54, 18.7], [-7.85, -0.66, 18.74], [-7.85, -3.2, 20.47], [-7.85, -5.09, 20.51], [-9.42, -0.58, 21.38], [-9.42, -2.54, 21.41], [-9.44, -5.08, 23.24], [-9.43, -3.13, 23.27], [-7.86, -2.57, 24.18], [-7.83, -0.68, 24.17], [-7.89, -3.24, 25.97], [-7.94, -5.14, 26.05], [-9.34, -0.66, 26.79], [-9.5, -2.61, 26.97], [-6.28, -4.92, 7.21], [-6.28, -3.12, 7.0], [-4.71, -2.56, 7.76], [-4.71, -0.67, 7.87], [-4.71, -3.19, 9.6], [-4.71, -5.08, 9.69], [-6.28, -0.59, 10.51], [-6.28, -2.56, 10.53], [-6.28, -5.09, 12.37], [-6.28, -3.12, 12.4], [-4.71, -2.54, 13.27], [-4.71, -0.66, 13.31], [-4.71, -3.2, 15.03], [-4.71, -5.09, 15.07], [-6.28, -0.58, 15.94], [-6.28, -2.54, 15.97], [-6.28, -5.09, 17.8], [-6.28, -3.12, 17.83], [-4.71, -2.54, 18.7], [-4.71, -0.66, 18.74], [-4.71, -3.2, 20.47], [-4.71, -5.09, 20.51], [-6.28, -0.58, 21.38], [-6.28, -2.54, 21.41], [-6.32, -5.09, 23.25], [-6.3, -3.13, 23.28], [-4.72, -2.55, 24.13], [-4.68, -0.67, 24.17], [-4.76, -3.18, 25.92], [-4.81, -5.08, 25.96], [-6.21, -0.52, 26.8], [-6.32, -2.48, 26.92], [-9.42, -10.01, 7.21], [-9.42, -8.21, 7.0], [-7.85, -7.64, 7.76], [-7.85, -5.75, 7.87], [-7.85, -8.28, 9.6], [-7.85, -10.16, 9.69], [-9.42, -5.68, 10.51], [-9.42, -7.65, 10.53], [-9.42, -10.17, 12.37], [-9.42, -8.21, 12.4], [-7.85, -7.63, 13.27], [-7.85, -5.74, 13.31], [-7.85, -8.29, 15.03], [-7.85, -10.18, 15.07], [-9.42, -5.67, 15.94], [-9.42, -7.63, 15.97], [-9.42, -10.17, 17.8], [-9.42, -8.21, 17.83], [-7.85, -7.63, 18.7], [-7.85, -5.74, 18.74], [-7.85, -8.29, 20.47], [-7.85, -10.18, 20.51], [-9.42, -5.67, 21.38], [-9.42, -7.63, 21.41], [-6.26, -0.01, 23.24], [-9.42, -8.22, 23.24], [-7.85, -7.62, 24.08], [-7.9, -5.73, 24.21], [-7.81, -8.34, 25.79], [-4.6, -0.04, 25.94], [-9.54, -5.73, 26.99], [-9.39, -7.87, 26.73], [-3.14, -4.92, 7.21], [-3.14, -3.12, 7.0], [-1.57, -2.56, 7.76], [-1.57, -0.67, 7.87], [-1.57, -3.19, 9.6], [-1.57, -5.08, 9.69], [-3.14, -0.59, 10.51], [-3.14, -2.56, 10.53], [-3.14, -5.09, 12.37], [-3.14, -3.12, 12.4], [-1.57, -2.54, 13.27], [-1.57, -0.66, 13.31], [-1.57, -3.2, 15.03], [-1.57, -5.09, 15.07], [-3.14, -0.58, 15.94], [-3.14, -2.54, 15.97], [-3.14, -5.09, 17.8], [-3.14, -3.12, 17.83], [-1.57, -2.54, 18.7], [-1.57, -0.66, 18.74], [-1.57, -3.2, 20.47], [-1.57, -5.09, 20.51], [-3.14, -0.58, 21.38], [-3.14, -2.54, 21.41], [-3.16, -5.08, 23.24], [-3.15, -3.13, 23.26], [-1.57, -2.55, 24.14], [-1.55, -0.66, 24.19], [-1.6, -3.23, 25.88], [-1.62, -5.12, 25.99], [-3.01, -0.53, 26.89], [-3.15, -2.64, 26.89], [-6.28, -10.01, 7.21], [-6.28, -8.21, 7.0], [-4.71, -7.64, 7.76], [-4.71, -5.75, 7.87], [-4.71, -8.28, 9.6], [-4.71, -10.16, 9.69], [-6.28, -5.68, 10.51], [-6.28, -7.65, 10.53], [-6.28, -10.17, 12.37], [-6.28, -8.21, 12.4], [-4.71, -7.63, 13.27], [-4.71, -5.74, 13.31], [-4.71, -8.29, 15.03], [-4.71, -10.18, 15.07], [-6.28, -5.67, 15.94], [-6.28, -7.63, 15.97], [-6.28, -10.17, 17.8], [-6.28, -8.21, 17.83], [-4.71, -7.63, 18.7], [-4.71, -5.74, 18.74], [-4.71, -8.29, 20.47], [-4.71, -10.18, 20.51], [-6.28, -5.67, 21.38], [-6.28, -7.63, 21.41], [-6.26, -10.17, 23.24], [-6.27, -8.21, 23.24], [-4.71, -7.62, 24.11], [-4.74, -5.73, 24.17], [-4.67, -8.31, 25.85], [-4.62, -10.18, 25.97], [-6.34, -5.78, 26.76], [-6.26, -7.7, 26.77], [-3.14, -10.01, 7.21], [-3.14, -8.21, 7.0], [-10.99, -7.64, 7.76], [-10.99, -5.75, 7.87], [-11.0, -8.28, 9.6], [-11.0, -10.16, 9.69], [-3.14, -5.68, 10.51], [-3.14, -7.65, 10.53], [-3.14, -10.17, 12.37], [-3.14, -8.21, 12.4], [-11.0, -7.63, 13.27], [-11.0, -5.74, 13.31], [-11.0, -8.29, 15.03], [-11.0, -10.18, 15.07], [-3.14, -5.67, 15.94], [-3.14, -7.63, 15.97], [-3.14, -10.17, 17.8], [-3.14, -8.21, 17.83], [-11.0, -7.63, 18.7], [-11.0, -5.74, 18.74], [-11.0, -8.29, 20.47], [-11.0, -10.18, 20.51], [-3.14, -5.67, 21.38], [-3.14, -7.63, 21.41], [-9.4, -0.01, 23.24], [-3.14, -8.22, 23.24], [-10.99, -7.63, 24.08], [-11.01, -5.75, 24.19], [-11.01, -8.32, 25.8], [-7.8, -0.02, 25.93], [-3.23, -5.65, 26.77], [-3.14, -7.59, 26.75], [-3.77, -0.64, 39.13], [-8.76, -9.9, 37.84], [-3.77, -0.65, 36.28], [-8.76, -9.9, 34.82], [-3.74, -0.66, 33.33], [-8.71, -9.94, 31.85], [-3.81, -0.81, 30.46], [-8.73, -9.98, 28.69], [-2.91, -3.42, 39.13], [-4.77, -2.5, 37.84], [-2.91, -3.42, 36.28], [-4.76, -2.5, 34.82], [-2.92, -3.43, 33.34], [-4.8, -2.57, 31.82], [-2.77, -3.43, 30.3], [-4.76, -2.69, 28.96], [-4.91, -7.12, 39.13], [-6.76, -6.2, 37.84], [-4.91, -7.12, 36.28], [-6.76, -6.2, 34.82], [-4.89, -7.14, 33.33], [-6.73, -6.24, 31.82], [-4.91, -7.12, 30.11], [-6.77, -6.11, 28.77], [-4.05, -9.89, 39.13], [-5.91, -8.97, 37.84], [-4.05, -9.9, 36.28], [-5.91, -8.97, 34.82], [-4.07, -9.87, 33.3], [-5.96, -8.94, 31.74], [-4.19, -9.91, 30.37], [-6.45, -9.39, 28.66], [-9.48, -2.49, 39.13], [-1.91, -1.57, 37.84], [-9.48, -2.5, 36.28], [-1.91, -1.57, 34.82], [-9.46, -2.47, 33.35], [-1.9, -1.58, 31.85], [-9.52, -2.42, 30.26], [-2.06, -1.49, 28.81], [-2.05, -6.19, 39.13], [-3.91, -5.27, 37.84], [-2.05, -6.2, 36.28], [-3.91, -5.27, 34.82], [-2.06, -6.19, 33.33], [-3.95, -5.26, 31.83], [-2.08, -6.0, 30.45], [-3.73, -5.19, 28.74], [-10.62, -8.97, 39.13], [-3.05, -8.05, 37.84], [-10.62, -8.97, 36.28], [-3.05, -8.05, 34.82], [-10.63, -8.97, 33.31], [-3.07, -8.02, 31.74], [-10.39, -9.07, 30.47], [-2.59, -8.1, 29.07], [-6.62, -1.57, 39.13], [-8.48, -0.65, 37.84], [-6.62, -1.57, 36.28], [-8.48, -0.65, 34.82], [-6.63, -1.57, 33.32], [-8.5, -0.63, 31.79], [-6.7, -1.57, 30.26], [-8.75, -0.29, 28.71], [-8.62, -5.27, 39.13], [-10.48, -4.35, 37.84], [-8.62, -5.27, 36.28], [-10.48, -4.35, 34.82], [-8.6, -5.27, 33.33], [-10.43, -4.29, 31.86], [-8.57, -5.26, 30.41], [-10.21, -4.39, 28.74], [-7.76, -8.04, 39.13], [-9.62, -7.12, 37.84], [-7.76, -8.05, 36.28], [-9.62, -7.12, 34.82], [-7.78, -8.05, 33.33], [-9.64, -7.1, 31.82], [-7.83, -7.93, 30.28], [-9.83, -6.93, 28.86], [-5.76, -4.34, 39.13], [-7.62, -3.42, 37.84], [-5.76, -4.35, 36.28], [-7.62, -3.42, 34.82], [-5.8, -4.36, 33.34], [-7.63, -3.39, 31.8], [-5.8, -4.44, 30.33], [-7.68, -3.44, 28.85]], "largest_force_eV_per_A": 0.061}, "run_times": ["structure search with the learned potential PET-MAD and D3 (280 atoms): 451 s on 16 vCPUs (Intel Xeon).", "r²SCAN+rVV10 potentials and edges of a bulk crystal in our DFT code (8 atoms): 5 s on 16 vCPUs (AMD EPYC).", "HSE06 band edges of a bulk crystal in our DFT code (8 atoms): 7 s on 16 vCPUs (AMD EPYC).", "r²SCAN+rVV10 relaxation of a slab in our DFT code, 5 runs (88 to 280 atoms): 45 to 2,555 s each on 16 vCPUs (AMD EPYC, Intel Xeon).", "r²SCAN+rVV10 single point of a slab in our DFT code, 2 runs (280 atoms): 648 to 1,051 s each on 60 vCPUs (Intel Xeon).", "r²SCAN+rVV10 single point of a slab in our DFT code, 3 runs (88 to 192 atoms): 44 to 221 s each on 16 vCPUs (AMD EPYC)."]}